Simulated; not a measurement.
{"property": "ideal tensile strength", "host": "MgF2", "host_structure": "rutile-type", "load": "tension along [1 0 0]", "series": ["Ideal strengths of rutile-type MgF2", "The ideal strength of rutile-type crystals in tension along [1 0 0]"], "definition": "The crystal is stretched along [1 0 0], which is z, with its atoms and the other five stresses relaxed. The x axis is along [0 1 0]. The ideal strength is the first peak of the true stress against the engineering strain, along a path that keeps the cell's periodicity and the symmetry that the load leaves. It is an upper bound for a crystal with no defects, and real ones usually fail far below it.", "method": "r²SCAN, PBEsol and RPBE each relaxed the crystal and followed its own path, in VASP 6.6.1 (a patched build), in a cell of 6 atoms with 432 k-points and Gaussian smearing of 0.07 eV. All values are from plane waves to 600 eV and the PAW datasets Mg and F_GW_new. Stresses were corrected for the basis's Pulay stress. An optimiser of ours relaxed whatever the load's symmetry leaves free, until what was left should change the stress by about 1% or 0.02 GPa, though a point, even the peak, can be some 6% high where the crystal is about to give way. The highest point was then nudged, within that symmetry, and relaxed again more tightly. A fall of under 2% or 0.03 GPa isn't counted as a peak. The peak is the highest calculated point, so its strain can be off by half a step, and its stress can be about 2% low. HSE06 is a single point at r²SCAN's peak, on 54 k-points. Its stress is the slope of its energy along that path, with r²SCAN's change to the finer mesh added, so it only estimates its own peak. The runs had no spin. r²SCAN's path was tested near its highest stress, and further back if it was unstable there. The test took the phonons by finite displacements (Phonopy), at the 4 wavevectors of a supercell of 24 atoms with 32 k-points, and long waves in every direction from the elastic constants under that stress. It misses instabilities at other wavevectors, and any that has healed by that strain. Wavevectors are in the conventional cell's reciprocal vectors. Gaps are those on the k-mesh. There is no spin–orbit coupling, zero-point motion or temperature.", "known_errors": "On the cases calculated so far, the main method missed its check against published measurements, most of them taken from abstracts or at second hand: the limit in tension should be at least the strength of the best whiskers, nanowires and sheets, and was 2.4 times that at the median of 31 axes. But it was over 10% below in 5, mostly fcc metals along [1 1 0], whose measurements are themselves doubtful. Over all, the order was right in 84% of the pairs whose measurements differ by over 30%. In a sample of cases, a finer k-mesh with less smearing moved most peaks by under 1%, but several metals' by up to 7%. Where a curve pauses, the mesh can also decide whether that pause counts as the first peak, and so change the value severalfold. Single points in a second code, our DFT code, on the same structures gave most peak stresses within 2%, and all over 1 GPa within 6%. Where PBEsol's peak was estimated in the same way as HSE06's, as a test, it missed that functional's own by 1% at the median, but by over 10% in a few cases.", "peak_stress_GPa": {"r2SCAN": 16.9, "PBEsol": 15.1, "RPBE": 10.8, "HSE06": 15.5}, "agreement": "The methods span 6.1 GPa, or 42% of their mean size.", "strain_at_the_peak_percent": {"r2SCAN": 27.5, "PBEsol": 25.0, "RPBE": 22.5}, "how_the_path_ends": {"r2SCAN, PBEsol and RPBE": "The stress passes through a smooth peak."}, "earlier_instability": "In r²SCAN no tested phonon or long wave is clearly unstable at a strain of 22.5%, where the stress is 98% of its highest.", "peak_stress_over_modulus_under_this_load_r2SCAN": 0.216, "unstrained_crystal": {"space_group": "P4_2/mnm (136)", "conventional_cell_to_which_the_indices_refer": {"r2SCAN": {"a_ang": 4.61, "c_ang": 3.035}, "PBEsol": {"a_ang": 4.632, "c_ang": 3.056}, "RPBE": {"a_ang": 4.77, "c_ang": 3.125}}, "modulus_under_this_load_from_the_elastic_constants_r2SCAN_GPa": 78, "the_same_from_a_parabola_through_the_path's_first_three_points_r2SCAN_GPa": 78, "structure_r2SCAN": {"cell_ang": [[0.0, 0.0, 4.61], [4.61, 0.0, 0.0], [0.0, 3.035, 0.0]], "atoms_ang": ["Mg 0.000 0.000 0.000", "Mg 2.305 1.518 2.305", "F 1.397 0.000 1.397", "F 3.214 0.000 3.214", "F 3.702 1.518 0.908", "F 0.908 1.518 3.702"]}}, "path_r2SCAN": {"columns": ["strain_percent", "stress_GPa", "energy_meV_per_atom", "volume_change_percent", "strain_along_x_percent", "strain_along_y_percent", "the_Mg–F_bond_that_stretches_most_ang", "gap_eV"], "rows": ["0.0 | 0.02 | 0.0 | 0.0 | 0.0 | 0.0 | 1.975 | 8.1", "1.0 | 0.81 | 0.3 | 0.3 | -0.6 | -0.1 | 1.979 | 8.09", "2.5 | 2.04 | 1.7 | 0.6 | -1.5 | -0.3 | 1.986 | 8.07", "5.0 | 4.22 | 6.7 | 1.2 | -3.0 | -0.6 | 1.999 | 8.04", "7.5 | 6.44 | 15.3 | 1.8 | -4.4 | -0.9 | 2.016 | 7.99", "10.0 | 8.64 | 27.1 | 2.5 | -5.7 | -1.2 | 2.037 | 7.91", "12.5 | 10.7 | 42.2 | 3.1 | -7.0 | -1.4 | 2.061 | 7.76", "15.0 | 12.6 | 60.1 | 4.0 | -8.1 | -1.7 | 2.09 | 7.6", "17.5 | 14.3 | 80.5 | 4.9 | -9.0 | -1.9 | 2.123 | 7.45", "20.0 | 15.7 | 102.8 | 5.9 | -9.8 | -2.1 | 2.158 | 7.31", "22.5 | 16.5 | 126.4 | 6.9 | -10.6 | -2.4 | 2.199 | 7.18", "25.0 | 16.9 | 150.7 | 8.0 | -11.3 | -2.6 | 2.244 | 7.08", "27.5 | 16.9 | 175.1 | 9.2 | -11.8 | -2.8 | 2.292 | 6.98", "30.0 | 16.6 | 199.1 | 10.5 | -12.3 | -3.1 | 2.341 | 6.9", "32.5 | 15.9 | 222.3 | 11.8 | -12.7 | -3.3 | 2.392 | 6.83"]}, "tests_of_stability_r2SCAN": {"columns": ["strain_percent", "lowest_phonon", "stiffness_of_the_softest_long_wave_GPa"], "rows": ["22.5 | 2.29 THz at q = (0, 0, 0.5) | 14.3"]}, "path_PBEsol_strain_percent_and_stress_GPa": "0.0 -0.01; 1.0 0.73; 2.5 1.86; 5.0 3.82; 7.5 5.82; 10.0 7.79; 12.5 9.67; 15.0 11.5; 17.5 12.8; 20.0 13.9; 22.5 14.7; 25.0 15.1; 27.5 15.0; 30.0 14.7", "path_RPBE_strain_percent_and_stress_GPa": "0.0 0.01; 1.0 0.75; 2.5 1.88; 5.0 3.75; 7.5 5.5; 10.0 7.16; 12.5 8.58; 15.0 9.7; 17.5 10.5; 20.0 10.8; 22.5 10.8; 25.0 10.5", "at_the_highest_stress_r2SCAN": {"space_group": "Pnnm (58)", "stresses_xx_yy_zz_yz_xz_xy_GPa_tension_positive": [0.01, 0.02, 16.9, 0.0, 0.0, 0.0], "bonds_in_the_cell_with_their_lengths_unstrained_and_here_ang": ["4 Mg–F: 1.98 to 2.29", "8 Mg–F: 1.99 to 1.97"], "structure": {"cell_ang": [[0.0, 0.0, 5.878], [4.065, 0.0, 0.0], [0.0, 2.949, 0.0]], "atoms_ang": ["Mg 0.000 0.000 0.000", "Mg 2.033 1.475 2.939", "F 1.127 0.000 1.996", "F 2.938 0.000 3.882", "F 3.159 1.475 0.943", "F 0.906 1.475 4.934"]}}, "gaps_there_on_HSE06's_mesh_eV": {"HSE06": 8.33, "r2SCAN": 6.98}, "run_times": ["r²SCAN relaxation of the crystal, in VASP (6 atoms): 260 s on 16 vCPUs (AMD EPYC).", "r²SCAN relaxations along the path, in VASP (6 atoms): 935 s on 16 vCPUs (AMD EPYC).", "HSE06 single point at the peak, in VASP (6 atoms): 82 s on 32 vCPUs (AMD EPYC).", "r²SCAN single point at the peak, in VASP (6 atoms): 55 s on 16 vCPUs (AMD EPYC).", "r²SCAN phonons and stiffness of the unstrained crystal, in VASP (24 atoms): 352 s on 32 vCPUs (Intel Xeon).", "r²SCAN phonons and stiffness of the strained crystal, in VASP (24 atoms): 436 s on 32 vCPUs (AMD EPYC).", "PBEsol relaxation of the crystal, in VASP (6 atoms): 31 s on 16 vCPUs (AMD EPYC).", "PBEsol relaxations along the path, in VASP (6 atoms): 183 s on 16 vCPUs (AMD EPYC).", "RPBE relaxation of the crystal, in VASP (6 atoms): 34 s on 16 vCPUs (AMD EPYC).", "RPBE relaxations along the path, in VASP (6 atoms): 170 s on 16 vCPUs (AMD EPYC)."]}